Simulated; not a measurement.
{"series": "Selective deposition: each precursor on a layer of Hacac [acetylacetone (enol)] on amorphous SiO₂ with 4.1 OH per nm²", "what_changes": "the precursor", "about": "These values are gathered from the members' own records, and the series may have further members that aren't given here. A pair of members is compared in the methods that have both. The methods disagree on it if two put it in opposite orders, each by more than any stated margin, and it's otherwise too close to tell if one is within that margin. Signs are counted likewise. A percentage is null where the mean size is within the margin. Agreement between methods doesn't show that they're right.", "quantities": [{"quantity": "the whole precursor's adsorption energy on the full layer, in eV", "methods_and_checks": ["Plane-wave PAW DFT on slabs in the DFT code. Learned potentials proposed the structures, r²SCAN+rVV10 converged them, and any other method is a single point on those. Energies have no zero-point terms. Each member has the fastest of its searched reactions, by transition-state theory at 250 °C and 10 Pa, so the sort can change along the series. A product can fall back until its by-product leaves, or until a further step uses it up, which is assumed to take a second. An H atom that splits off an arriving molecule on a metal is assumed not to return. The layer is one packing in a small periodic cell, on an ideal slab, and a missing molecule repeats in every cell. A real layer has a range of gaps, and boundaries and dirt, and can spread aside to make room. A co-reactant can also change it, as by hydrolysing a silane's remaining ligands. So these numbers don't say whether a real film grows. No barrier in a layer has been checked against a measurement. Forty cases on layers were searched again, from another seed and with twice the effort. In r²SCAN+rVV10, 76 bound states moved by 0.06 eV on average (5% of the binding), and three were lower by 0.2 to 0.9 eV. 126 reactions' tops moved by 0.15 eV (13% of their mean distance from the gas's level): 12 were lower by 0.2 to 1.3 eV, and 14 higher by 0.2 to 1.0. So the fastest rate at 250 °C moved over a hundredfold on 17 of 75 faces. Both searches share their potentials and their rules for sites, and can miss the same path. These are calculated steps on ideal slabs, and no forecast of whether or where a film grows, even where the methods agree. A rule that we built on such steps called 22 of 50 published cases of selective deposition rightly (44%), where always saying “no selectivity” gets 25."], "members": [{"member": "MoF₆ [molybdenum hexafluoride]", "r²SCAN+rVV10": -0.73, "rev-vdW-DF2": -0.59, "optB88-vdW": -0.85, "HSE06-D3(BJ)": -0.76}, {"member": "MoO₂Cl₂ [dichlorodioxomolybdenum]", "r²SCAN+rVV10": -0.93, "rev-vdW-DF2": -0.81, "optB88-vdW": -1.05, "HSE06-D3(BJ)": -1.08, "ωB97M-V": -0.93}, {"member": "Ru(EtCp)₂ [bis(ethylcyclopentadienyl)ruthenium]", "r²SCAN+rVV10": -1.05, "rev-vdW-DF2": -0.98, "optB88-vdW": -1.35, "HSE06-D3(BJ)": -1.15, "ωB97M-V": -1.12}], "agreement": {"margin": 0.1, "all methods": {"on_each_member's_sign": {"agree": 3, "disagree": 0}, "on_each_pair's_order": {"agree": 2, "disagree": 0, "too_close_to_tell": 1}}, "rev-vdW-DF2 against r²SCAN+rVV10": {"on_each_member's_sign": {"agree": 3, "disagree": 0}, "on_each_pair's_order": {"agree": 3, "disagree": 0}, "mean_difference": 0.11, "mean_absolute_difference_as_percent_of_the_mean_size": 12.2, "mean_absolute_difference_in_changes_between_members_as_percent_of_their_mean_size": 21.9}, "optB88-vdW against r²SCAN+rVV10": {"on_each_member's_sign": {"agree": 3, "disagree": 0}, "on_each_pair's_order": {"agree": 3, "disagree": 0}, "mean_difference": -0.18, "mean_absolute_difference_as_percent_of_the_mean_size": 19.9, "mean_absolute_difference_in_changes_between_members_as_percent_of_their_mean_size": 56.3}, "HSE06-D3(BJ) against r²SCAN+rVV10": {"on_each_member's_sign": {"agree": 3, "disagree": 0}, "on_each_pair's_order": {"agree": 2, "disagree": 0, "too_close_to_tell": 1}, "mean_difference": -0.0933, "mean_absolute_difference_as_percent_of_the_mean_size": 10.3, "mean_absolute_difference_in_changes_between_members_as_percent_of_their_mean_size": 37.5}, "ωB97M-V against r²SCAN+rVV10": {"on_each_member's_sign": {"agree": 2, "disagree": 0}, "on_each_pair's_order": {"agree": 1, "disagree": 0}, "mean_difference": -0.035, "mean_absolute_difference_as_percent_of_the_mean_size": 3.5, "mean_absolute_difference_in_changes_between_members_as_percent_of_their_mean_size": 58.3}}}, {"quantity": "the energy of the fastest reaction's top on the full layer, from the reactants, in eV", "methods_and_checks": ["Plane-wave PAW DFT on slabs in the DFT code. Learned potentials proposed the structures, r²SCAN+rVV10 converged them, and any other method is a single point on those. Energies have no zero-point terms. Each member has the fastest of its searched reactions, by transition-state theory at 250 °C and 10 Pa, so the sort can change along the series. A product can fall back until its by-product leaves, or until a further step uses it up, which is assumed to take a second. An H atom that splits off an arriving molecule on a metal is assumed not to return. The layer is one packing in a small periodic cell, on an ideal slab, and a missing molecule repeats in every cell. A real layer has a range of gaps, and boundaries and dirt, and can spread aside to make room. A co-reactant can also change it, as by hydrolysing a silane's remaining ligands. So these numbers don't say whether a real film grows. No barrier in a layer has been checked against a measurement. Forty cases on layers were searched again, from another seed and with twice the effort. In r²SCAN+rVV10, 76 bound states moved by 0.06 eV on average (5% of the binding), and three were lower by 0.2 to 0.9 eV. 126 reactions' tops moved by 0.15 eV (13% of their mean distance from the gas's level): 12 were lower by 0.2 to 1.3 eV, and 14 higher by 0.2 to 1.0. So the fastest rate at 250 °C moved over a hundredfold on 17 of 75 faces. Both searches share their potentials and their rules for sites, and can miss the same path. These are calculated steps on ideal slabs, and no forecast of whether or where a film grows, even where the methods agree. A rule that we built on such steps called 22 of 50 published cases of selective deposition rightly (44%), where always saying “no selectivity” gets 25."], "members": [{"member": "MoF₆ [molybdenum hexafluoride]", "note": "O–H* + MoF₆ → O–MoF₅* + HF.", "r²SCAN+rVV10": -0.14, "rev-vdW-DF2": 0.12, "optB88-vdW": -0.01, "HSE06-D3(BJ)": 0.05}, {"member": "MoO₂Cl₂ [dichlorodioxomolybdenum]", "note": "O–H* + MoO₂Cl₂ → O–MoO₂Cl* + HCl.", "r²SCAN+rVV10": -0.33, "rev-vdW-DF2": -0.16, "optB88-vdW": -0.33, "HSE06-D3(BJ)": -0.31, "ωB97M-V": -0.23}, {"member": "Ru(EtCp)₂ [bis(ethylcyclopentadienyl)ruthenium]", "note": "O–H* + Ru(EtCp)₂ → O–Ru(EtCp)* + EtCpH.", "r²SCAN+rVV10": 0.93, "rev-vdW-DF2": 0.95, "optB88-vdW": 0.48, "HSE06-D3(BJ)": 1.01, "ωB97M-V": 1.15}], "agreement": {"margin": 0.1, "all methods": {"on_each_member's_sign": {"agree": 2, "disagree": 1}, "on_each_pair's_order": {"agree": 3, "disagree": 0}}, "rev-vdW-DF2 against r²SCAN+rVV10": {"on_each_member's_sign": {"agree": 2, "disagree": 1}, "on_each_pair's_order": {"agree": 3, "disagree": 0}, "mean_difference": 0.15, "mean_absolute_difference_as_percent_of_the_mean_size": 32.1, "mean_absolute_difference_in_changes_between_members_as_percent_of_their_mean_size": 19.0}, "optB88-vdW against r²SCAN+rVV10": {"on_each_member's_sign": {"agree": 2, "disagree": 0, "too_close_to_tell": 1}, "on_each_pair's_order": {"agree": 3, "disagree": 0}, "mean_difference": -0.107, "mean_absolute_difference_as_percent_of_the_mean_size": 41.4, "mean_absolute_difference_in_changes_between_members_as_percent_of_their_mean_size": 46.0}, "HSE06-D3(BJ) against r²SCAN+rVV10": {"on_each_member's_sign": {"agree": 2, "disagree": 0, "too_close_to_tell": 1}, "on_each_pair's_order": {"agree": 3, "disagree": 0}, "mean_difference": 0.0967, "mean_absolute_difference_as_percent_of_the_mean_size": 20.7, "mean_absolute_difference_in_changes_between_members_as_percent_of_their_mean_size": 13.5}, "ωB97M-V against r²SCAN+rVV10": {"on_each_member's_sign": {"agree": 2, "disagree": 0}, "on_each_pair's_order": {"agree": 1, "disagree": 0}, "mean_difference": 0.16, "mean_absolute_difference_as_percent_of_the_mean_size": 25.4, "mean_absolute_difference_in_changes_between_members_as_percent_of_their_mean_size": 9.5}}}]}